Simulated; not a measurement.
{"material": "P6₃mc CdS(11-20) on C2/c ZnSiO₃(110)", "family": "junctions of semiconductors and insulators", "design": {"substrate": "ZnSiO3", "film": "CdS", "fit": 1}, "method": "One abrupt interface between two stoichiometric slabs in vacuum, at 0 K, with the film strained to the substrate. Indices are on the axes of each space group's standard setting. Each crystal was relaxed beforehand in r²SCAN+rVV10 in VASP. The learned potential PET-MAD ranked its faces and endings, and with D3 chose the arrangement, and but for magnetic metals and some other magnets set the film's thinning and inner displacements and each slab's far face, which DFT holds as they are. r²SCAN+rVV10 in our DFT code (PAW, 480 eV, dipole correction) relaxed up to 6 Å on each side of the interface, and the same atoms of each slab alone, for up to three pairs of endings. The values are those of the pair with the highest work of separation less the cost of its two cuts, which is the potential's less what the bare slabs gain in DFT. Band edges are those of the unstrained bulk crystals in HSE06, plus any spin–orbit shift from r²SCAN in VASP, lined up by the atoms' potentials in each slab's middle, and followed to the interface along any field there.", "check_against_measurements": {"summary": "The valence offsets were compared with published measurements on 103 pairs, whatever face was measured, and the conduction offsets on 40, many of them derived from measured gaps. They were 0.91 and 0.93 eV off (root mean square). Half of the valence offsets were within 0.38 eV, but 19 missed by over 1 eV, and the worst by 3.9 eV. Sorted afterwards, those with a face that is said to be made neutral by a partly filled plane, or with a warning of a field, did no better than predicting no change, and those with a gap of over 6 eV were about 1.2 eV off. The work and the dipole are unchecked. About a fifth of the library was added after this comparison: most of its magnets, ordered alloys and semimetals, every crystal of over 24 atoms, and those with Pr, Nd or a noble gas.", "properties": {"valence offset": {"bar": "missed, with a mean error in a change of 0.92 eV, against a bar of 0.35 and 1.76 for predicting no change", "least_change_taken_as_resolved": "0.95 eV"}, "conduction offset": {"bar": "missed, with a mean error in a change of 0.70 eV, against a bar of 0.35 and 1.42 for predicting no change", "least_change_taken_as_resolved": "0.95 eV"}}}, "warnings": ["Nothing tests how far the two crystals would react in time, or whether this interface could be grown. Other faces, endings or oxygen contents can give very different values."], "caution": "Some of these results are doubtful; see the notes after them.", "substrate": {"formula": "ZnSiO3", "space_group": "C2/c", "lattice_lengths_A": [9.714, 9.108, 5.284], "face": "(110)", "cells_in_the_ending": 1, "outer_planes_before_relaxing": "O, ZnO at 0.5 Å, ZnSiO at 1.2 Å, O at 1.9 Å", "on_the_relaxed_bare_face": "each element's outermost atom lies at a depth of 0.0 Å for O, 0.6 Å for Zn and 1.0 Å for Si", "hse06_gap_eV": 5.55, "r2scan_rvv10_gap_without_spin_orbit_coupling_eV": 4.15, "spin_orbit_coupling_included": true, "bare_ionisation_energy_eV": 9.29, "bare_electron_affinity_eV": 3.74}, "film": {"formula": "CdS", "space_group": "P6_3mc", "lattice_lengths_A": [4.149, 4.149, 6.761], "face": "(11-20)", "cells_in_the_ending": 1, "outer_planes_before_relaxing": "Cd₂S₂, Cd₂S₂ at 2.1 Å", "on_the_relaxed_bare_face": "each element's outermost atom lies at a depth of 0.0 Å for S and 0.6 Å for Cd", "note": "The lattice lengths are the unstrained crystal's, and the bare levels the strained film's.", "hse06_gap_eV": 2.19, "r2scan_rvv10_gap_without_spin_orbit_coupling_eV": 1.59, "spin_orbit_coupling_included": true, "bare_ionisation_energy_eV": 6.71, "bare_electron_affinity_eV": 4.52}, "fit": "2 cells of CdS(11-20) on 3 of ZnSiO₃(110), with [1-100] along [1-12], in 101.9 Å² and 252 atoms; the film is strained by +3.6% and +1.2% in the plane and −2.3% along its normal", "values": {"valence_offset_eV": 1.77, "conduction_offset_eV": -1.59, "work_of_separation_J_per_m2": 0.75, "shortest_distance_across_A": 2.18, "interface_dipole_eV": -0.81, "alignment": "straddling (type I), with the lower conduction edge in CdS and the higher valence edge in CdS"}, "standard_errors": {}, "definitions": {"valence_offset_eV": "The film's valence edge less the substrate's.", "conduction_offset_eV": "The film's conduction edge less the substrate's.", "work_of_separation_J_per_m2": "The energy to part the interface into two relaxed slabs, with the film still strained.", "shortest_distance_across_A": "The shortest distance between an atom of the substrate and one of the film.", "interface_dipole_eV": "How far joining raises the film's levels against the substrate's, from where a common vacuum level puts them."}, "search": ["the learned potential PET-MAD, with D3's dispersion, relaxed 32 placings, and has a work of separation of 0.73 J/m² for this one", "ZnSiO₃ ends, before relaxing and in one cell of its face, in O, ZnO at 0.5 Å, ZnSiO at 1.2 Å, O at 1.9 Å", "CdS ends, before relaxing and in one cell of its face, in Cd₂S₂, Cd₂S₂ at 2.1 Å"], "other_endings": [], "bonding": "shortest distance across 2.18 Å (Cd–O, the film's atom first); contacts within 1.17 times their covalent radii and 0.7 Å of both atoms' shortest: Cd–O 3.9 per nm² at 2.18–2.28 Å, S–Zn 3.9 per nm² at 2.33–2.53 Å", "structure": {"cell_A": [[3.541, 6.426, 0.0], [-12.31, 6.426, 0.0], [0.0, 0.0, 50.4]], "symbols": "O Zn O O Si Zn O O O Si Si O O O Zn Si O O Zn O O Zn O O Si Zn O O O Si Si O O O Zn Si O O Zn O O Zn O O Si Zn O O O Si Si O O O Zn Si O O Zn O O Zn O O Si Zn O O O Si Si O O O Zn Si O O Zn O O Zn O O Si Zn O O O Si Si O O O Zn Si O O Zn O O Zn O O Si Zn O O O Si Si O O O Zn Si O O Zn O O Zn O O Si Zn O O O Si Si O O O Zn Si O O Zn O O Zn O O Si Zn O O O Si Si O O O Zn Si O O Zn O O Zn O O Si Zn O O O Si Si O O O Zn Si O O Zn O Cd Cd S S Cd Cd S S Cd Cd S S Cd Cd S S Cd Cd S S Cd Cd S S Cd Cd S S Cd Cd S S Cd Cd S S Cd Cd S S Cd Cd S S Cd Cd S S Cd Cd S S Cd Cd S S Cd Cd S S Cd Cd S S Cd Cd S S Cd Cd S S", "substrate_atoms": 180, "positions_from_the_learned_potential_A": [[-6.69, 11.69, 6.89], [-5.6, 6.94, 7.53], [-6.61, 8.87, 7.39], [-7.29, 6.35, 8.31], [-6.6, 10.44, 7.86], [-2.74, 8.15, 8.56], [-5.31, 10.61, 8.88], [-4.49, 7.51, 9.1], [-7.97, 10.4, 8.87], [-7.48, 5.01, 9.18], [-4.94, 7.82, 10.62], [-6.47, 8.44, 10.6], [-7.59, 5.38, 10.75], [-3.81, 8.9, 11.14], [-9.19, 4.83, 11.59], [-7.58, 8.87, 11.75], [-4.92, 6.61, 11.7], [-7.21, 10.35, 12.25], [-8.29, 12.12, 12.46], [-2.24, 7.7, 12.88], [-8.22, 5.03, 13.38], [-3.91, 7.04, 13.8], [-4.99, 8.81, 14.01], [-10.86, 6.12, 14.47], [-4.68, 10.3, 14.53], [-6.55, 7.89, 14.65], [-6.75, 3.9, 15.25], [-2.83, 7.26, 15.57], [-5.86, 10.69, 15.61], [-7.32, 11.4, 15.62], [-3.14, 7.79, 17.06], [-4.6, 8.5, 17.08], [-7.63, 11.94, 17.11], [-7.24, 8.87, 17.44], [-7.45, 4.87, 18.03], [-5.78, 8.89, 18.15], [-3.14, 6.64, 18.22], [-5.47, 10.38, 18.68], [-10.09, 5.73, 18.89], [-5.78, 7.73, 19.31], [-8.22, 11.49, 19.8], [-2.16, 7.07, 20.22], [-3.34, 8.83, 20.41], [-9.07, 6.17, 20.96], [-6.48, 3.87, 20.91], [-4.84, 7.89, 21.09], [-6.69, 10.38, 21.68], [-6.37, 7.24, 21.98], [-7.53, 4.34, 22.12], [-9.06, 5.02, 22.11], [-6.65, 7.69, 23.5], [-2.72, 8.56, 23.54], [-9.35, 5.48, 23.63], [-5.37, 8.61, 23.94], [-7.38, 11.52, 24.61], [-3.92, 8.56, 24.68], [-6.85, 6.43, 24.51], [-3.69, 10.04, 25.36], [-8.56, 6.25, 25.4], [-3.79, 7.22, 25.56], [0.34, 5.27, 6.89], [-10.88, 6.94, 7.53], [0.41, 2.44, 7.39], [3.28, 6.35, 8.31], [0.43, 4.02, 7.86], [-8.02, 8.15, 8.56], [1.71, 4.19, 8.88], [-9.78, 7.51, 9.1], [-0.94, 3.98, 8.87], [-9.23, 11.44, 9.18], [-10.22, 7.82, 10.62], [0.55, 2.02, 10.6], [-9.34, 11.81, 10.75], [-9.09, 8.9, 11.14], [1.37, 4.83, 11.59], [-0.55, 2.44, 11.75], [-10.2, 6.61, 11.7], [-0.18, 3.92, 12.25], [-1.27, 5.7, 12.46], [-7.53, 7.7, 12.88], [2.35, 5.03, 13.38], [-9.19, 7.04, 13.8], [-10.27, 8.81, 14.01], [-0.29, 6.12, 14.47], [-9.96, 10.3, 14.53], [0.48, 1.47, 14.65], [-8.5, 10.32, 15.25], [-8.11, 7.26, 15.57], [1.17, 4.26, 15.61], [-0.3, 4.98, 15.62], [-8.42, 7.79, 17.06], [-9.89, 8.5, 17.08], [-0.61, 5.51, 17.11], [-0.22, 2.44, 17.44], [-9.19, 11.3, 18.03], [1.25, 2.46, 18.15], [-8.42, 6.64, 18.22], [1.56, 3.95, 18.68], [0.48, 5.73, 18.89], [-11.07, 7.73, 19.31], [-1.19, 5.06, 19.8], [-7.45, 7.07, 20.22], [-8.48, 8.86, 20.45], [1.49, 6.18, 20.97], [-8.18, 10.36, 20.99], [-10.06, 7.98, 21.05], [0.32, 3.94, 21.63], [-11.6, 7.38, 21.95], [-9.35, 10.74, 22.06], [1.46, 5.0, 22.11], [0.43, 1.48, 23.45], [-8.02, 8.59, 23.52], [1.13, 5.44, 23.62], [-10.65, 8.9, 23.87], [-0.31, 4.96, 24.97], [-9.2, 9.01, 24.58], [-11.95, 6.69, 24.5], [-8.9, 10.51, 25.13], [2.24, 5.94, 25.2], [-9.04, 8.06, 25.87], [-4.95, 5.27, 6.89], [-0.32, 6.94, 7.53], [-1.33, 8.87, 7.39], [-2.0, 6.35, 8.31], [-4.85, 4.02, 7.86], [-0.99, 1.72, 8.56], [-3.57, 4.19, 8.88], [0.79, 7.51, 9.1], [-6.23, 3.98, 8.87], [-2.2, 5.01, 9.18], [0.34, 7.82, 10.62], [-1.19, 8.44, 10.6], [-2.31, 5.38, 10.75], [-2.07, 2.47, 11.14], [-3.91, 4.83, 11.59], [-2.3, 8.87, 11.75], [0.37, 6.61, 11.7], [-5.47, 3.92, 12.25], [-6.55, 5.7, 12.46], [-0.5, 1.28, 12.88], [-2.93, 5.03, 13.38], [1.38, 7.04, 13.8], [-3.25, 2.39, 14.01], [-5.57, 6.12, 14.47], [-2.94, 3.88, 14.53], [-1.27, 7.89, 14.65], [-1.47, 3.9, 15.25], [-1.08, 0.83, 15.57], [-4.11, 4.26, 15.61], [-5.58, 4.98, 15.62], [-1.39, 1.36, 17.06], [-2.86, 2.08, 17.08], [-5.89, 5.51, 17.11], [-1.96, 8.87, 17.44], [-2.16, 4.87, 18.03], [-4.03, 2.46, 18.15], [2.14, 6.64, 18.22], [-3.72, 3.95, 18.68], [-4.81, 5.73, 18.89], [-0.5, 7.73, 19.31], [-6.47, 5.06, 19.8], [-0.42, 0.64, 20.22], [-1.49, 2.43, 20.43], [-3.85, 6.13, 20.91], [-1.17, 3.92, 20.97], [0.5, 7.95, 21.06], [-4.95, 3.77, 21.46], [-1.07, 7.31, 21.91], [-2.37, 4.3, 22.03], [-3.88, 4.89, 21.96], [-1.29, 7.74, 23.45], [-0.98, 2.3, 23.5], [-4.42, 5.24, 23.46], [-3.61, 2.33, 23.83], [-6.18, 4.65, 24.08], [-2.18, 2.48, 24.61], [-1.38, 6.49, 24.43], [-2.05, 3.99, 25.19], [-3.08, 5.59, 24.82], [-1.98, 1.32, 25.69], [-9.16, 10.61, 42.9], [-5.31, 10.44, 42.9], [-5.3, 8.05, 43.5], [-7.17, 11.91, 43.51], [-10.86, 6.94, 41.47], [-6.62, 7.4, 41.47], [-7.02, 4.88, 41.38], [-8.92, 8.61, 41.38], [-9.09, 10.14, 39.33], [-4.86, 10.63, 39.32], [-5.23, 8.1, 39.4], [-7.15, 11.81, 39.4], [-10.83, 6.9, 37.36], [-6.58, 7.41, 37.36], [-6.96, 4.88, 37.36], [-8.89, 8.57, 37.36], [-9.06, 10.11, 35.33], [-4.81, 10.62, 35.33], [-5.19, 8.09, 35.33], [-7.12, 11.78, 35.33], [-10.83, 6.9, 33.3], [-6.58, 7.41, 33.3], [-6.96, 4.88, 33.3], [-8.89, 8.57, 33.31], [-9.16, 10.2, 31.34], [-4.95, 10.65, 31.35], [-5.08, 8.12, 31.42], [-7.2, 11.85, 31.17], [-10.83, 6.87, 28.98], [-6.79, 7.45, 29.68], [-6.91, 4.94, 29.5], [-9.03, 8.64, 29.34], [-7.95, 9.51, 27.23], [-4.39, 10.32, 27.51], [-5.69, 8.18, 27.57], [-10.08, 5.33, 26.99], [-3.01, 7.4, 42.9], [0.84, 7.22, 42.9], [0.86, 4.84, 43.5], [-1.02, 8.7, 43.51], [-4.7, 3.73, 41.47], [-0.47, 4.19, 41.47], [-0.87, 1.66, 41.38], [-2.76, 5.4, 41.38], [-2.94, 6.93, 39.33], [1.29, 7.42, 39.32], [0.93, 4.89, 39.4], [-0.99, 8.6, 39.4], [-4.67, 3.69, 37.36], [-0.43, 4.2, 37.36], [-0.81, 1.67, 37.36], [-2.74, 5.36, 37.36], [-2.9, 6.9, 35.33], [1.34, 7.41, 35.33], [0.96, 4.88, 35.33], [-0.97, 8.57, 35.33], [-4.67, 3.69, 33.3], [-0.43, 4.2, 33.3], [-0.81, 1.67, 33.3], [-2.74, 5.36, 33.31], [-2.8, 6.9, 31.3], [1.43, 7.37, 31.24], [0.85, 4.87, 31.18], [-0.87, 8.55, 31.34], [-4.62, 3.77, 29.43], [-0.41, 4.09, 29.03], [-0.85, 1.58, 29.11], [-2.68, 5.4, 29.24], [-3.24, 7.3, 27.72], [0.62, 7.43, 27.63], [0.84, 4.94, 26.98], [-1.34, 8.89, 27.34]], "relaxed_positions_A": [[-6.69, 11.69, 6.89], [-5.6, 6.94, 7.53], [-6.61, 8.87, 7.39], [-7.29, 6.35, 8.31], [-6.6, 10.44, 7.86], [-2.74, 8.15, 8.56], [-5.31, 10.61, 8.88], [-4.49, 7.51, 9.1], [-7.97, 10.4, 8.87], [-7.48, 5.01, 9.18], [-4.94, 7.82, 10.62], [-6.47, 8.44, 10.6], [-7.59, 5.38, 10.75], [-3.81, 8.9, 11.14], [-9.19, 4.83, 11.59], [-7.58, 8.87, 11.75], [-4.92, 6.61, 11.7], [-7.21, 10.35, 12.25], [-8.29, 12.12, 12.46], [-2.24, 7.7, 12.88], [-8.22, 5.03, 13.38], [-3.91, 7.04, 13.8], [-4.99, 8.81, 14.01], [-10.86, 6.12, 14.47], [-4.68, 10.3, 14.53], [-6.55, 7.89, 14.65], [-6.75, 3.9, 15.25], [-2.83, 7.26, 15.57], [-5.86, 10.69, 15.61], [-7.32, 11.4, 15.62], [-3.14, 7.79, 17.06], [-4.6, 8.5, 17.08], [-7.63, 11.94, 17.11], [-7.24, 8.87, 17.44], [-7.45, 4.87, 18.03], [-5.78, 8.89, 18.15], [-3.14, 6.64, 18.22], [-5.47, 10.38, 18.68], [-10.09, 5.73, 18.89], [-5.78, 7.73, 19.31], [-8.22, 11.49, 19.8], [-2.16, 7.07, 20.22], [-3.34, 8.83, 20.41], [-9.07, 6.17, 20.96], [-6.48, 3.87, 20.91], [-4.84, 7.89, 21.09], [-6.69, 10.37, 21.68], [-6.37, 7.24, 21.98], [-7.54, 4.33, 22.12], [-9.06, 5.02, 22.1], [-6.65, 7.7, 23.5], [-2.74, 8.55, 23.52], [-9.35, 5.49, 23.62], [-5.38, 8.62, 23.95], [-7.38, 11.53, 24.61], [-3.92, 8.56, 24.68], [-6.86, 6.44, 24.51], [-3.68, 10.04, 25.36], [-8.57, 6.27, 25.39], [-3.79, 7.22, 25.56], [0.34, 5.27, 6.89], [-10.88, 6.94, 7.53], [0.41, 2.44, 7.39], [3.28, 6.35, 8.31], [0.43, 4.02, 7.86], [-8.02, 8.15, 8.56], [1.71, 4.19, 8.88], [-9.78, 7.51, 9.1], [-0.94, 3.98, 8.87], [-9.23, 11.44, 9.18], [-10.22, 7.82, 10.62], [0.55, 2.02, 10.6], [-9.34, 11.81, 10.75], [-9.09, 8.9, 11.14], [1.37, 4.83, 11.59], [-0.55, 2.44, 11.75], [-10.2, 6.61, 11.7], [-0.18, 3.92, 12.25], [-1.27, 5.7, 12.46], [-7.53, 7.7, 12.88], [2.35, 5.03, 13.38], [-9.19, 7.04, 13.8], [-10.27, 8.81, 14.01], [-0.29, 6.12, 14.47], [-9.96, 10.3, 14.53], [0.48, 1.47, 14.65], [-8.5, 10.32, 15.25], [-8.11, 7.26, 15.57], [1.17, 4.26, 15.61], [-0.3, 4.98, 15.62], [-8.42, 7.79, 17.06], [-9.89, 8.5, 17.08], [-0.61, 5.51, 17.11], [-0.22, 2.44, 17.44], [-9.19, 11.3, 18.03], [1.25, 2.46, 18.15], [-8.42, 6.64, 18.22], [1.56, 3.95, 18.68], [0.48, 5.73, 18.89], [-11.07, 7.73, 19.31], [-1.19, 5.06, 19.8], [-7.45, 7.07, 20.22], [-8.48, 8.86, 20.45], [1.49, 6.18, 20.97], [-8.18, 10.36, 20.99], [-10.05, 7.98, 21.04], [0.32, 3.94, 21.64], [-11.6, 7.39, 21.95], [-9.35, 10.74, 22.07], [1.46, 5.0, 22.11], [0.42, 1.49, 23.45], [-8.04, 8.58, 23.51], [1.13, 5.44, 23.62], [-10.66, 8.92, 23.87], [-0.3, 4.96, 24.97], [-9.21, 9.02, 24.57], [-11.95, 6.71, 24.51], [-8.9, 10.52, 25.12], [2.24, 5.95, 25.19], [-9.05, 8.07, 25.86], [-4.95, 5.27, 6.89], [-0.32, 6.94, 7.53], [-1.33, 8.87, 7.39], [-2.0, 6.35, 8.31], [-4.85, 4.02, 7.86], [-0.99, 1.72, 8.56], [-3.57, 4.19, 8.88], [0.79, 7.51, 9.1], [-6.23, 3.98, 8.87], [-2.2, 5.01, 9.18], [0.34, 7.82, 10.62], [-1.19, 8.44, 10.6], [-2.31, 5.38, 10.75], [-2.07, 2.47, 11.14], [-3.91, 4.83, 11.59], [-2.3, 8.87, 11.75], [0.37, 6.61, 11.7], [-5.47, 3.92, 12.25], [-6.55, 5.7, 12.46], [-0.5, 1.28, 12.88], [-2.93, 5.03, 13.38], [1.38, 7.04, 13.8], [-3.25, 2.39, 14.01], [-5.57, 6.12, 14.47], [-2.94, 3.88, 14.53], [-1.27, 7.89, 14.65], [-1.47, 3.9, 15.25], [-1.08, 0.83, 15.57], [-4.11, 4.26, 15.61], [-5.58, 4.98, 15.62], [-1.39, 1.36, 17.06], [-2.86, 2.08, 17.08], [-5.89, 5.51, 17.11], [-1.96, 8.87, 17.44], [-2.16, 4.87, 18.03], [-4.03, 2.46, 18.15], [2.14, 6.64, 18.22], [-3.72, 3.95, 18.68], [-4.81, 5.73, 18.89], [-0.5, 7.73, 19.31], [-6.47, 5.06, 19.8], [-0.42, 0.64, 20.22], [-1.48, 2.43, 20.43], [-3.85, 6.13, 20.91], [-1.17, 3.92, 20.97], [0.5, 7.95, 21.05], [-4.95, 3.77, 21.46], [-1.07, 7.31, 21.91], [-2.37, 4.3, 22.03], [-3.88, 4.89, 21.96], [-1.29, 7.75, 23.45], [-0.99, 2.29, 23.49], [-4.42, 5.25, 23.45], [-3.63, 2.35, 23.84], [-6.17, 4.66, 24.09], [-2.19, 2.48, 24.61], [-1.37, 6.5, 24.44], [-2.04, 3.99, 25.2], [-3.08, 5.59, 24.82], [-1.98, 1.32, 25.69], [-9.17, 10.61, 42.91], [-5.32, 10.44, 42.91], [-5.3, 8.06, 43.51], [-7.18, 11.92, 43.52], [-10.86, 6.94, 41.48], [-6.63, 7.4, 41.48], [-7.03, 4.88, 41.39], [-8.92, 8.61, 41.39], [-9.1, 10.14, 39.34], [-4.87, 10.64, 39.34], [-5.23, 8.1, 39.41], [-7.15, 11.81, 39.41], [-10.83, 6.9, 37.37], [-6.59, 7.41, 37.37], [-6.97, 4.88, 37.37], [-8.9, 8.58, 37.37], [-9.06, 10.12, 35.34], [-4.82, 10.63, 35.34], [-5.2, 8.1, 35.34], [-7.13, 11.79, 35.34], [-10.83, 6.9, 33.32], [-6.59, 7.41, 33.31], [-6.97, 4.88, 33.31], [-8.9, 8.58, 33.32], [-9.16, 10.2, 31.34], [-4.95, 10.65, 31.36], [-5.09, 8.12, 31.43], [-7.2, 11.86, 31.17], [-10.85, 6.88, 28.98], [-6.78, 7.44, 29.69], [-6.91, 4.93, 29.5], [-9.03, 8.63, 29.35], [-7.97, 9.52, 27.23], [-4.4, 10.33, 27.5], [-5.7, 8.18, 27.57], [-10.08, 5.33, 26.98], [-3.01, 7.4, 42.91], [0.84, 7.23, 42.91], [0.85, 4.84, 43.51], [-1.02, 8.7, 43.52], [-4.71, 3.73, 41.48], [-0.48, 4.19, 41.48], [-0.87, 1.67, 41.39], [-2.77, 5.4, 41.39], [-2.94, 6.93, 39.34], [1.29, 7.42, 39.34], [0.92, 4.89, 39.41], [-1.0, 8.6, 39.41], [-4.68, 3.69, 37.37], [-0.43, 4.2, 37.37], [-0.81, 1.67, 37.37], [-2.74, 5.36, 37.37], [-2.91, 6.9, 35.34], [1.34, 7.41, 35.34], [0.96, 4.88, 35.34], [-0.97, 8.58, 35.34], [-4.68, 3.69, 33.32], [-0.43, 4.2, 33.31], [-0.81, 1.67, 33.31], [-2.74, 5.36, 33.32], [-2.81, 6.9, 31.31], [1.42, 7.38, 31.26], [0.85, 4.88, 31.19], [-0.87, 8.54, 31.36], [-4.63, 3.76, 29.43], [-0.42, 4.1, 29.04], [-0.86, 1.59, 29.12], [-2.69, 5.39, 29.24], [-3.26, 7.3, 27.72], [0.63, 7.41, 27.63], [0.86, 4.93, 26.98], [-1.34, 8.87, 27.35]], "largest_force_eV_per_A": 0.018}, "notes_on_the_results": {"warnings": ["The joined cell has rearranged, moving an atom of Cd in CdS by 1.2 Å, and another search could end elsewhere."]}, "run_times": ["structure search with the learned potential PET-MAD and D3 (252 atoms): 1,159 s on 16 vCPUs (AMD EPYC).", "r²SCAN+rVV10 potentials and edges of a bulk crystal in our DFT code, 2 runs (4 to 20 atoms): 5 to 7 s each on 16 vCPUs (AMD EPYC, Intel Xeon).", "HSE06 band edges of a bulk crystal in our DFT code, 2 runs (4 to 20 atoms): 13 to 23 s each on 16 vCPUs (AMD EPYC, Intel Xeon).", "r²SCAN+rVV10 relaxation of a slab in our DFT code, 3 runs (72 to 252 atoms): 39 to 514 s each on 16 vCPUs (AMD EPYC, Intel Xeon).", "r²SCAN+rVV10 single point of a slab in our DFT code, 3 runs (72 to 252 atoms): 70 to 307 s each on 16 vCPUs (AMD EPYC, Intel Xeon)."]}